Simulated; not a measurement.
{"subject": "Diffusion of Al along the Σ7 (321)[-111] symmetric tilt boundary of Mo (bcc)", "series": ["Solutes and the host's own atoms diffusing along the Σ7 (321)[-111] symmetric tilt boundary of Mo (bcc), in which the moving element changes", "Diffusion of Al along grain boundaries of Mo (bcc), in which the boundary changes", "Diffusion of Al along the Σ7 (321)[-111] symmetric tilt boundary of metals, in which the host changes"], "method": "Plane-wave PAW r²SCAN, at a cutoff of 450 eV, with no spin–orbit coupling, zero-point energy, tunnelling or entropy. The periodic cell has 150 sites and one defect, 9.3 Å from its images. Its size is fixed, as are the atoms at its second boundary, 12.9 Å away. The perfect crystal's cell has 128 sites, and meshes that are about as dense. A learned potential proposed the defect's forms and the hops between them, some of several atoms at once, within about 4.5 Å of the boundary. An optimiser of ours then relaxed on r²SCAN's forces the forms that might be lowest, and the forms and saddles of the lowest routes, aiming at 0.03 eV/Å, on 4 k-points and with a Gaussian smearing of 0.25 eV. Those runs had no spin. It passed by those of the host's hops that the potential, corrected by the case's DFT results, put about 0.3 eV or more under their route's top. For some lesser hop it found only a path that stays under the route's top, and no saddle. Hops in which atoms pass from site to site in a ring round the cell were left out. Each relaxed hop was traced from end to end, in steps that move no atom by more than about 1 Å, so a short one may have no points but its ends and its top. No frequencies were calculated. Each energy is a single point on 26 k-points, with a search for lower electronic states, extrapolated from a smearing of 0.15 eV. There the program solves a few k-points and interpolates to the rest, and the search's trials take a coarser mesh. The other methods are such single points on r²SCAN's deciding structures, on 26 k-points, scaled to their own volume of Mo: PBEsol (300 eV, lengths × 0.9932) and RPBE (300 eV, lengths × 1.008). Lengths, charges and moments are r²SCAN's. A route is a chain of hops that carries Al on without end, at least partly along the named direction, and its migration barrier is its highest point over that defect's lowest form. A guest and its vacancy or extra atom travel together, within about half the cell's width, so routes on which they part are left out. Each activation energy counts from the lowest state in its own cell, so where the boundary binds the mover it can have a higher one than the crystal and still carry more. An activation energy adds the cost of forming that defect from the lowest state of Al in the same cell, with the host's atoms taken from or given to the perfect crystal.", "known_errors": "In random cases without a gap, a second search, twice as hard and on another potential, changed the easiest direction's value by 0.03 eV on average (2% of the mean value), and by over 0.1 eV in 4 of 32, and the other direction's by 0.02 eV on average (1% of the mean value), and by over 0.1 eV in 3 of 32. In tests, mostly of metals' grain boundaries, a new search in a cell of about twice the area changed the easiest direction's value by 0.15 eV on average (8% of the mean value), and by over 0.1 eV in 7 of 12, and the other direction's by 0.13 eV on average (6% of the mean value), and by over 0.1 eV in 3 of 11. One ordered boundary or interface at 0 K isn't a real one, which is more disordered and has many routes.", "lab_check": "This sort missed its lab check, of activation energies in metals. Differences between guests in one metal were off by 0.41 eV, or 148% of their measured size. Differences between metals' self-diffusion were off by 0.50 eV, or 54% of their measured size. Most guests' measurements are of the triple product, which includes segregation, and were compared with the route's top over the guest in the perfect crystal. The median of three of our higher-energy boundaries stood for a polycrystal. Each was taken in its easiest direction, though a real polycrystal needs the harder ones too.", "clean_boundary": {"method": "r²SCAN", "crystal": "bcc", "sigma": 7, "disorientation_deg": 38.21, "energy_J_m2": 1.988, "excess_volume_A": 0.24, "work_of_separation_J_m2": 4.53, "roomiest_hole_radius_A": 2.08, "roomiest_hole_radius_in_the_bulk_A": 1.76, "repeat_in_coincidence_cells": 1, "found_by": "A search of 2,444 trials on interatomic potentials, ranked by the learned PET-MAD, varied the grains' slide, the boundary's number of atoms and its repeat, at the crystal's composition. r²SCAN relaxed the lowest candidates, and this is the lowest of those that ended soundly, or the simplest that ties with it."}, "doubts": ["Some of these results are doubtful; see the notes after them."], "in_the_perfect_crystal": [{"defect": "Al on a site", "searched": {"PET-MAD": {"starts": 5, "forms": 1}, "r²SCAN": {"forms": 1}}, "forms": [{"form": "A", "Al": {"neighbours_A": {"Mo": [2.76, 2.76, 2.76, 2.76, 2.76, 2.76, 2.76, 2.76, 3.11, 3.11, 3.11, 3.11, 3.11, 3.11]}, "next_atom_beyond_those_A": 4.46, "Voronoi_volume_A3": 15.9, "from_the_nearest_Mo_site_A": 0.0, "Bader_charge_e": 1.03}, "over_the_lowest_form_eV": {"r²SCAN": 0.0}}], "lowest_form_over_the_lowest_state_of_Al_here_eV": {"r²SCAN": 0.0, "PBEsol": 0.0, "RPBE": 0.0}}, {"defect": "Al in place of Mo, with one Mo vacancy", "searched": {"PET-MAD": {"starts": 25, "forms": 7, "paths": 24}, "r²SCAN": {"forms": 8, "paths": 5, "further_tops_looked_at": 4}}, "forms": [{"form": "A", "Al": {"neighbours_A": {"Mo": [2.73, 2.73, 2.73, 2.78, 2.78, 2.78, 2.86, 3.03, 3.03, 3.03, 3.18, 3.18, 3.18]}, "next_atom_beyond_those_A": 4.33, "Voronoi_volume_A3": 17.6, "from_the_nearest_Mo_site_A": 0.13, "Bader_charge_e": 0.94}, "emptiest_Mo_site_before_it_was_emptied": {"neighbours_A": {"Mo": [2.73, 2.73, 2.73, 2.73, 2.73, 2.73, 2.73, 2.73, 3.15, 3.15, 3.15, 3.15, 3.15, 3.15]}, "next_atom_beyond_those_A": 4.46, "Voronoi_volume_A3": 15.6}, "nearest_atom_to_that_site_now_A": 2.6, "Al_to_that_A": 2.6, "over_the_lowest_form_eV": {"r²SCAN": 0.0}}, {"form": "B", "Al": {"neighbours_A": {"Mo": [2.76, 2.76, 2.76, 2.76, 2.76, 2.76, 2.76, 2.77, 3.11, 3.11, 3.11, 3.11, 3.11, 3.11]}, "next_atom_beyond_those_A": 4.46, "Voronoi_volume_A3": 15.9, "from_the_nearest_Mo_site_A": 0.01, "Bader_charge_e": 1.02}, "emptiest_Mo_site_before_it_was_emptied": {"neighbours_A": {"Mo": [2.73, 2.73, 2.73, 2.73, 2.73, 2.73, 2.73, 2.73, 3.15, 3.15, 3.15, 3.15, 3.15, 3.15]}, "next_atom_beyond_those_A": 4.46, "Voronoi_volume_A3": 15.6}, "nearest_atom_to_that_site_now_A": 2.7, "Al_to_that_A": 5.22, "over_the_lowest_form_eV": {"r²SCAN": 0.08}}, {"form": "C", "Al": {"neighbours_A": {"Mo": [2.75, 2.76, 2.76, 2.76, 2.76, 2.76, 2.76, 2.76, 3.1, 3.1, 3.1, 3.1, 3.11]}, "next_atom_beyond_those_A": 4.44, "Voronoi_volume_A3": 16.2, "from_the_nearest_Mo_site_A": 0.0, "Bader_charge_e": 0.92}, "emptiest_Mo_site_before_it_was_emptied": {"neighbours_A": {"Mo": [2.73, 2.73, 2.73, 2.73, 2.73, 2.73, 2.73, 2.73, 3.15, 3.15, 3.15, 3.15, 3.15, 3.15]}, "next_atom_beyond_those_A": 4.46, "Voronoi_volume_A3": 15.6}, "nearest_atom_to_that_site_now_A": 2.71, "Al_to_that_A": 3.15, "over_the_lowest_form_eV": {"r²SCAN": 0.32}}], "lowest_form_over_the_lowest_state_of_Al_here_eV": {"r²SCAN": 2.97, "PBEsol": 2.89, "RPBE": 2.67}, "main_hops": [{"hop": 1, "between_forms": ["A", "A"], "atoms_that_move_A": [["Al", 2.47]], "Al_at_the_top": {"neighbours_A": {"Mo": [2.66, 2.66, 2.66, 2.66, 2.66, 2.66]}, "next_atom_beyond_those_A": 3.39, "Voronoi_volume_A3": 19.4, "Bader_charge_e": 1.1}, "top_over_its_two_ends_eV": {"r²SCAN": [0.77, 0.77]}, "top_over_the_lowest_form_eV": {"r²SCAN": 0.77}}, {"hop": 2, "between_forms": ["A", "C"], "atoms_that_move_A": [["Mo", 2.68]], "Mo_at_the_top": {"neighbours_A": {"Mo": [2.64, 2.65, 2.66, 2.69, 2.69], "Al": [2.7]}, "next_atom_beyond_those_A": 3.28, "Voronoi_volume_A3": 19.2, "Bader_charge_e": -0.08}, "top_over_its_two_ends_eV": {"r²SCAN": [1.48, 1.16]}, "top_over_the_lowest_form_eV": {"r²SCAN": 1.48}}], "lowest_route_in_any_direction": {"hops_in_a_repeat": 5, "repeat_A": 2.74, "highest_hop": 2, "migration_barrier_eV": {"r²SCAN": 1.48, "PBEsol": 1.38, "RPBE": 1.31}}}, {"defect": "Al as an interstitial, or on a site beside an interstitial Mo atom", "not_calculated": "The learned potential put this defect's forms, and any routes that it found, over 1 eV above another's."}], "at_the_boundary": [{"defect": "Al on a site", "searched": {"PET-MAD": {"starts": 26, "forms": 10}, "r²SCAN": {"forms": 3}}, "forms": [{"form": "A", "Al": {"height_A": 0.57, "neighbours_A": {"Mo": [2.55, 2.58, 2.65, 2.72, 2.73, 2.75, 2.75, 2.87, 2.96, 3.0, 3.03, 3.13]}, "next_atom_beyond_those_A": 3.94, "Voronoi_volume_A3": 15.3, "from_the_nearest_Mo_site_A": 0.06, "Bader_charge_e": 1.16}, "over_the_lowest_form_eV": {"r²SCAN": 0.0}}, {"form": "B", "Al": {"height_A": 1.85, "neighbours_A": {"Mo": [2.57, 2.58, 2.69, 2.7, 2.72, 2.72, 2.77, 2.82, 2.96, 2.98, 3.0, 3.23]}, "next_atom_beyond_those_A": 3.84, "Voronoi_volume_A3": 15.4, "from_the_nearest_Mo_site_A": 0.14, "Bader_charge_e": 1.14}, "over_the_lowest_form_eV": {"r²SCAN": 0.08}}], "lowest_form_over_the_lowest_state_of_Al_here_eV": {"r²SCAN": 0.0, "PBEsol": 0.0, "RPBE": 0.0}}, {"defect": "Al in place of Mo, with one Mo vacancy", "searched": {"PET-MAD": {"starts": 292, "forms": 319, "paths": 976}, "r²SCAN": {"forms": 34, "paths": 23, "further_tops_looked_at": 44}}, "forms": [{"form": "A", "Al": {"height_A": 0.6, "neighbours_A": {"Mo": [2.53, 2.54, 2.61, 2.69, 2.73, 2.75, 2.76, 2.84, 2.99, 3.03, 3.1]}, "next_atom_beyond_those_A": 3.98, "Voronoi_volume_A3": 15.5, "from_the_nearest_Mo_site_A": 0.11, "Bader_charge_e": 1.1}, "emptiest_Mo_site_before_it_was_emptied": {"height_A": 0.54, "neighbours_A": {"Mo": [2.5, 2.57, 2.64, 2.73, 2.73, 2.73, 2.77, 2.94, 3.05, 3.05, 3.09, 3.14]}, "next_atom_beyond_those_A": 3.86, "Voronoi_volume_A3": 15.5}, "nearest_atom_to_that_site_now_A": 2.2, "Al_to_that_A": 2.7, "over_the_lowest_form_eV": {"r²SCAN": 0.0}}, {"form": "B", "Al": {"height_A": 0.59, "neighbours_A": {"Mo": [2.51, 2.53, 2.63, 2.7, 2.7, 2.75, 2.9, 2.9, 2.97, 2.98, 3.02]}, "next_atom_beyond_those_A": 3.99, "Voronoi_volume_A3": 15.9, "from_the_nearest_Mo_site_A": 0.12, "Bader_charge_e": 1.1}, "emptiest_Mo_site_before_it_was_emptied": {"height_A": 0.54, "neighbours_A": {"Mo": [2.5, 2.57, 2.64, 2.73, 2.73, 2.73, 2.77, 2.94, 3.05, 3.05, 3.09, 3.14]}, "next_atom_beyond_those_A": 3.86, "Voronoi_volume_A3": 15.5}, "nearest_atom_to_that_site_now_A": 2.25, "Al_to_that_A": 2.69, "over_the_lowest_form_eV": {"r²SCAN": 0.14}}, {"form": "C", "Al": {"height_A": 0.53, "neighbours_A": {"Mo": [2.54, 2.56, 2.65, 2.72, 2.74, 2.75, 2.79, 2.83, 2.97, 2.98, 3.03, 3.17]}, "next_atom_beyond_those_A": 3.84, "Voronoi_volume_A3": 15.4, "from_the_nearest_Mo_site_A": 0.03, "Bader_charge_e": 1.2}, "emptiest_Mo_site_before_it_was_emptied": {"height_A": 1.78, "neighbours_A": {"Mo": [2.5, 2.59, 2.65, 2.7, 2.73, 2.73, 2.76, 2.94, 3.05, 3.05, 3.1, 3.24]}, "next_atom_beyond_those_A": 3.7, "Voronoi_volume_A3": 15.7}, "nearest_atom_to_that_site_now_A": 2.26, "Al_to_that_A": 4.35, "over_the_lowest_form_eV": {"r²SCAN": 0.26}}, {"form": "D", "Al": {"height_A": 0.24, "neighbours_A": {"Mo": [2.67, 2.74, 2.74, 2.77, 2.79, 2.82, 2.88, 2.97, 2.99, 3.13, 3.25, 3.5]}, "next_atom_beyond_those_A": 4.03, "Voronoi_volume_A3": 18.5, "from_the_nearest_Mo_site_A": 0.33, "Bader_charge_e": 0.85}, "emptiest_Mo_site_before_it_was_emptied": {"height_A": 1.78, "neighbours_A": {"Mo": [2.5, 2.59, 2.65, 2.7, 2.73, 2.73, 2.76, 2.94, 3.05, 3.05, 3.1, 3.24]}, "next_atom_beyond_those_A": 3.7, "Voronoi_volume_A3": 15.7}, "nearest_atom_to_that_site_now_A": 2.18, "Al_to_that_A": 2.18, "over_the_lowest_form_eV": {"r²SCAN": 0.3}}, {"form": "E", "Al": {"height_A": 0.59, "neighbours_A": {"Mo": [2.72, 2.79, 2.8, 2.8, 2.84, 3.01, 3.06, 3.11, 3.16, 3.19, 3.2, 3.28]}, "next_atom_beyond_those_A": 3.49, "Voronoi_volume_A3": 18.5, "from_the_nearest_Mo_site_A": 0.38, "Bader_charge_e": 0.79}, "emptiest_Mo_site_before_it_was_emptied": {"height_A": 2.9, "neighbours_A": {"Mo": [2.57, 2.66, 2.68, 2.73, 2.73, 2.73, 2.79, 2.92, 3.05, 3.1, 3.11, 3.15, 3.2, 3.34]}, "next_atom_beyond_those_A": 4.34, "Voronoi_volume_A3": 15.5}, "nearest_atom_to_that_site_now_A": 2.06, "Al_to_that_A": 4.76, "over_the_lowest_form_eV": {"r²SCAN": 1.33}}, {"form": "F", "Al": {"height_A": 0.98, "neighbours_A": {"Mo": [2.77, 2.78, 2.8, 2.81, 2.88, 2.9, 3.09, 3.11, 3.15, 3.17, 3.36, 3.44]}, "next_atom_beyond_those_A": 3.73, "Voronoi_volume_A3": 19.8, "from_the_nearest_Mo_site_A": 0.04, "Bader_charge_e": 0.76}, "emptiest_Mo_site_before_it_was_emptied": {"height_A": 2.04, "neighbours_A": {"Mo": [2.64, 2.66, 2.7, 2.72, 2.73, 2.73, 2.79, 2.81, 3.05, 3.09, 3.14, 3.18, 3.2]}, "next_atom_beyond_those_A": 3.9, "Voronoi_volume_A3": 15.7}, "nearest_atom_to_that_site_now_A": 2.43, "Al_to_that_A": 2.7, "over_the_lowest_form_eV": {"r²SCAN": 1.33}}, {"form": "G", "Al": {"height_A": 2.04, "neighbours_A": {"Mo": [2.64, 2.71, 2.75, 2.76, 2.79, 2.8, 2.87, 2.98, 3.01, 3.06, 3.1, 3.3]}, "next_atom_beyond_those_A": 3.86, "Voronoi_volume_A3": 17.9, "from_the_nearest_Mo_site_A": 0.16, "Bader_charge_e": 0.91}, "emptiest_Mo_site_before_it_was_emptied": {"height_A": 0.94, "neighbours_A": {"Mo": [2.72, 2.73, 2.73, 2.73, 2.79, 2.89, 2.92, 3.09, 3.18, 3.21, 3.25, 3.34]}, "next_atom_beyond_those_A": 3.42, "Voronoi_volume_A3": 18.0}, "nearest_atom_to_that_site_now_A": 2.61, "Al_to_that_A": 2.61, "over_the_lowest_form_eV": {"r²SCAN": 1.45}}, {"form": "H", "Al": {"height_A": 0.48, "neighbours_A": {"Mo": [2.74, 2.78, 2.79, 2.79, 2.93, 2.96, 3.02, 3.03, 3.09, 3.14, 3.26, 3.27, 3.42, 3.44, 3.48]}, "next_atom_beyond_those_A": 3.91, "Voronoi_volume_A3": 18.3, "from_the_nearest_Mo_site_A": 0.57, "Bader_charge_e": 0.83}, "emptiest_Mo_site_before_it_was_emptied": {"height_A": 3.64, "neighbours_A": {"Mo": [2.66, 2.66, 2.73, 2.73, 2.75, 2.75, 2.76, 2.89, 3.09, 3.1, 3.16, 3.16, 3.18, 3.25]}, "next_atom_beyond_those_A": 4.26, "Voronoi_volume_A3": 15.8}, "nearest_atom_to_that_site_now_A": 2.11, "Al_to_that_A": 5.71, "host_atoms_well_off_their_sites": 1, "over_the_lowest_form_eV": {"r²SCAN": 1.88}}], "lowest_form_over_the_lowest_state_of_Al_here_eV": {"r²SCAN": 1.49, "PBEsol": 1.47, "RPBE": 1.38}, "main_hops": [{"hop": 1, "between_forms": ["A", "B"], "atoms_that_move_A": [["Al", 2.65]], "Al_at_the_top": {"height_A": 0.6, "neighbours_A": {"Mo": [2.45, 2.47, 2.57, 2.62, 2.63]}, "next_atom_beyond_those_A": 3.03, "Voronoi_volume_A3": 17.7, "Bader_charge_e": 1.27}, "top_over_its_two_ends_eV": {"r²SCAN": [1.19, 1.06]}, "top_over_the_lowest_form_eV": {"r²SCAN": 1.19}}, {"hop": 2, "between_forms": ["one that isn't listed", "D"], "atoms_that_move_A": [["Mo", 2.58]], "Mo_at_the_top": {"height_A": 1.75, "neighbours_A": {"Al": [2.48], "Mo": [2.49, 2.54, 2.71, 2.79, 2.82, 3.09]}, "next_atom_beyond_those_A": 3.33, "Voronoi_volume_A3": 18.3, "Bader_charge_e": -0.37}, "top_over_the_lowest_form_eV": {"r²SCAN": 1.38}}, {"hop": 3, "between_forms": ["C", "D"], "atoms_that_move_A": [["Mo", 2.6]], "Mo_at_the_top": {"height_A": 1.77, "neighbours_A": {"Mo": [2.4, 2.51, 2.54, 2.67, 2.82], "Al": [2.95]}, "next_atom_beyond_those_A": 3.15, "Voronoi_volume_A3": 18.5, "Bader_charge_e": -0.03}, "top_over_its_two_ends_eV": {"r²SCAN": [1.21, 1.16]}, "top_over_the_lowest_form_eV": {"r²SCAN": 1.47}}, {"hop": 4, "between_forms": ["one that isn't listed", "H"], "atoms_that_move_A": [["Mo", 2.07]], "Mo_at_the_top": {"height_A": 2.45, "neighbours_A": {"Mo": [2.57, 2.7, 2.85, 2.89, 2.91, 2.97, 3.02, 3.17]}, "next_atom_beyond_those_A": 3.31, "Voronoi_volume_A3": 20.0, "Bader_charge_e": 0.13}, "top_over_the_lowest_form_eV": {"r²SCAN": 2.01}}, {"hop": 5, "between_forms": ["F", "G"], "atoms_that_move_A": [["Al", 2.58]], "Al_at_the_top": {"height_A": 1.58, "neighbours_A": {"Mo": [2.61, 2.66, 2.68, 2.69, 2.75, 2.98]}, "next_atom_beyond_those_A": 3.31, "Voronoi_volume_A3": 20.7, "Bader_charge_e": 0.95}, "top_over_its_two_ends_eV": {"r²SCAN": [0.72, 0.61]}, "top_over_the_lowest_form_eV": {"r²SCAN": 2.06}}, {"hop": 6, "between_forms": ["E", "H"], "atoms_that_move_A": [["Mo", 2.34]], "Mo_at_the_top": {"height_A": 2.79, "neighbours_A": {"Mo": [2.55, 2.62, 2.77, 2.8, 2.91, 2.97, 3.04, 3.14, 3.18, 3.21]}, "next_atom_beyond_those_A": 3.34, "Voronoi_volume_A3": 19.3, "Bader_charge_e": 0.08}, "top_over_its_two_ends_eV": {"r²SCAN": [0.79, 0.25]}, "top_over_the_lowest_form_eV": {"r²SCAN": 2.13}}], "lowest_route_along_[-111]": {"hops_in_a_repeat": 5, "repeat_A": {"[-111]": 2.73, "[1-45]": 0.0}, "highest_hop": 3, "migration_barrier_eV": {"r²SCAN": 1.47, "PBEsol": 1.36, "RPBE": 1.28}}, "lowest_route_along_[1-45]": {"hops_in_a_repeat": 28, "repeat_A": {"[-111]": 4.55, "[1-45]": 6.81}, "highest_hop": 6, "migration_barrier_eV": {"r²SCAN": 2.13, "PBEsol": 1.93, "RPBE": 1.82}}}, {"defect": "Al as an interstitial, or on a site beside an interstitial Mo atom", "searched": {"PET-MAD": {"starts": 223, "forms": 76, "paths": 653}, "r²SCAN": {"forms": 27, "paths": 8, "further_tops_looked_at": 28}}, "forms": [{"form": "A", "Al": {"height_A": 0.65, "neighbours_A": {"Mo": [2.33, 2.41, 2.51, 2.62, 2.64, 2.65, 2.78, 2.93]}, "next_atom_beyond_those_A": 3.04, "Voronoi_volume_A3": 14.6, "from_the_nearest_Mo_site_A": 1.67, "Bader_charge_e": 1.35}, "over_the_lowest_form_eV": {"r²SCAN": 0.0}}, {"form": "B", "Al": {"height_A": 0.57, "neighbours_A": {"Mo": [2.56, 2.6, 2.64, 2.75, 2.76, 2.77, 2.77, 2.91, 2.99, 3.01, 3.07, 3.11]}, "next_atom_beyond_those_A": 3.95, "Voronoi_volume_A3": 15.7, "from_the_nearest_Mo_site_A": 0.07, "Bader_charge_e": 1.09}, "Mo_atom_farthest_off_a_site": {"height_A": 0.61, "neighbours_A": {"Mo": [2.29, 2.42, 2.49, 2.67, 2.68, 2.69, 2.83]}, "next_atom_beyond_those_A": 2.97, "Voronoi_volume_A3": 14.8, "from_the_nearest_Mo_site_A": 1.64}, "Al_to_that_A": 4.89, "host_atoms_well_off_their_sites": 1, "over_the_lowest_form_eV": {"r²SCAN": 0.37}}], "lowest_form_over_the_lowest_state_of_Al_here_eV": {"r²SCAN": 1.46, "PBEsol": 1.47, "RPBE": 1.35}, "main_hops": [{"hop": 1, "between_forms": ["A", "A"], "atoms_that_move_A": [["Al", 2.73]], "Al_at_the_top": {"height_A": 0.62, "neighbours_A": {"Mo": [2.34, 2.45, 2.51, 2.54, 2.56, 2.6]}, "next_atom_beyond_those_A": 3.0, "Voronoi_volume_A3": 14.9, "Bader_charge_e": 1.4}, "top_over_its_two_ends_eV": {"r²SCAN": [0.39, 0.39]}, "top_over_the_lowest_form_eV": {"r²SCAN": 0.39}}, {"hop": 2, "between_forms": ["one that isn't listed", "one that isn't listed"], "atoms_that_move_A": [["Al", 2.57], ["Mo", 2.53], ["Mo", 2.51], ["Mo", 1.65]], "Al_at_the_top": {"height_A": 1.5, "neighbours_A": {"Mo": [2.64, 2.65, 2.67, 2.69, 2.73, 2.76, 2.97, 2.99, 3.09]}, "next_atom_beyond_those_A": 3.42, "Voronoi_volume_A3": 17.5, "Bader_charge_e": 1.03}, "top_over_the_lowest_form_eV": {"r²SCAN": 2.82}}, {"hop": 3, "between_forms": ["B", "A"], "atoms_that_move_A": [["Al", 2.94], ["Mo", 2.89], ["Mo", 2.64]], "Al_at_the_top": {"height_A": 0.13, "neighbours_A": {"Mo": [2.41, 2.48, 2.55, 2.62, 2.76, 2.81, 2.84, 2.87, 2.88]}, "next_atom_beyond_those_A": 3.36, "Voronoi_volume_A3": 15.7, "Bader_charge_e": 1.32}, "top_over_its_two_ends_eV": {"r²SCAN": [2.49, 2.86]}, "top_over_the_lowest_form_eV": {"r²SCAN": 2.86}}], "lowest_route_along_[-111]": {"hops_in_a_repeat": 1, "repeat_A": {"[-111]": 2.73, "[1-45]": 0.0}, "highest_hop": 1, "migration_barrier_eV": {"r²SCAN": 0.39, "PBEsol": 0.35, "RPBE": 0.34}}, "lowest_route_along_[1-45]": {"hops_in_a_repeat": 8, "repeat_A": {"[-111]": 4.55, "[1-45]": 6.81}, "highest_hop": 3, "migration_barrier_eV": {"r²SCAN": 2.86, "PBEsol": 2.74, "RPBE": 2.6}}}], "result": {"in the perfect crystal": {"carried_in_r²SCAN_by": "Al in place of Mo, with one Mo vacancy", "activation_energy_eV": {"r²SCAN": 4.45, "PBEsol": 4.27, "RPBE": 3.99}}, "along [-111]": {"carried_in_r²SCAN_by": "Al as an interstitial, or on a site beside an interstitial Mo atom", "activation_energy_eV": {"r²SCAN": 1.85, "PBEsol": 1.82, "RPBE": 1.69}}, "along [1-45]": {"carried_in_r²SCAN_by": "Al in place of Mo, with one Mo vacancy", "activation_energy_eV": {"r²SCAN": 3.61, "PBEsol": 3.4, "RPBE": 3.2}}, "segregation_energy_eV_negative_if_bound": {"r²SCAN": -0.4, "PBEsol": -0.34, "RPBE": -0.34}, "easiest_top_over_the_lowest_state_in_the_perfect_crystal_eV": {"r²SCAN": 1.45, "PBEsol": 1.48, "RPBE": 1.35}, "easiest_direction_less_the_perfect_crystal_eV": {"r²SCAN": -2.6, "PBEsol": -2.45, "RPBE": -2.3}, "agreement": "The methods agree on the sign. In r²SCAN, PBEsol and RPBE the activation energy is lower along the boundary. They span 0.30 eV, or 12% of the largest.", "with_the_segregation_energy_counted": {"about": "That difference plus the segregation energy is the change in the activation energy of the flux of Al, while it's dilute and in equilibrium with the perfect crystal. A strongly bound one soon fills its sites, and then gains less.", "easiest_direction_less_the_perfect_crystal_eV": {"r²SCAN": -3.0, "PBEsol": -2.79, "RPBE": -2.64}, "agreement": "The methods agree on the sign. In r²SCAN, PBEsol and RPBE that flux has a lower activation energy along the boundary. They span 0.36 eV, or 12% of the largest."}, "log10_rates": {"about": "The common logarithm of (kT/h) exp(−E/kT), per second, with that activation energy as E. The prefactor is assumed, and entropies and correlation are left out, so it may be off by a few powers of ten.", "at_100_C": {"easiest direction": {"r²SCAN": -12.1, "PBEsol": -11.7, "RPBE": -9.9, "spread": 2.2}, "perfect crystal": {"r²SCAN": -47.2, "PBEsol": -44.8, "RPBE": -41.0, "spread": 6.2}}, "at_400_C": {"easiest direction": {"r²SCAN": -0.7, "PBEsol": -0.5, "RPBE": 0.5, "spread": 1.2}, "perfect crystal": {"r²SCAN": -20.2, "PBEsol": -18.8, "RPBE": -16.7, "spread": 3.5}}}}, "structures": {"of": "Al as an interstitial, or on a site beside an interstitial Mo atom, at the boundary, relaxed in r²SCAN", "cell_A": [[7.2764, 6.8065, 0.0], [-6.3669, 6.8065, 0.0], [0.0, 0.0, 25.7458]], "boundary_at_z_A": 12.87, "symbols": "Mo Mo Mo Mo Mo Mo Mo Mo Mo Mo Mo Mo Mo Mo Mo Mo Mo Mo Mo Mo Mo Mo Mo Mo Mo Mo Mo Mo Mo Mo Mo Mo Mo Mo Mo Mo Mo Mo Mo Mo Mo Mo Mo Mo Mo Mo Mo Mo Mo Mo Mo Mo Mo Mo Mo Mo Mo Mo Mo Mo Mo Mo Mo Mo Mo Mo Mo Mo Mo Mo Mo Mo Mo Mo Mo Mo Mo Mo Mo Mo Mo Mo Mo Mo Mo Mo Mo Mo Mo Mo Mo Mo Mo Mo Mo Mo Mo Mo Mo Mo Mo Mo Mo Mo Mo Mo Mo Mo Mo Mo Mo Mo Mo Mo Mo Mo Mo Mo Mo Mo Mo Mo Mo Mo Mo Mo Mo Mo Mo Mo Mo Mo Mo Mo Mo Mo Mo Mo Mo Mo Mo Mo Mo Mo Mo Mo Mo Mo Mo Mo Al", "lowest_form_A": [[-1.8, 7.96, 0.54], [-2.78, 10.48, 0.94], [-3.6, 8.12, 23.96], [-3.68, 12.5, 25.0], [1.83, 1.16, 0.54], [0.86, 3.67, 0.94], [0.04, 1.31, 23.96], [-0.04, 5.7, 25.0], [0.92, 7.96, 0.54], [-0.05, 10.48, 0.94], [-0.87, 8.12, 23.96], [-0.95, 12.5, 25.0], [3.65, 7.96, 0.54], [2.68, 10.48, 0.94], [1.86, 8.12, 23.96], [1.78, 12.5, 25.0], [6.38, 7.96, 0.54], [5.41, 10.48, 0.94], [4.58, 8.12, 23.96], [4.51, 12.5, 25.0], [-3.65, 12.82, 2.03], [-3.65, 8.51, 2.87], [-1.82, 10.9, 3.61], [-2.75, 13.34, 4.5], [-2.73, 8.98, 5.33], [-3.63, 11.4, 6.14], [-3.64, 7.05, 7.01], [-1.8, 9.47, 7.86], [-2.7, 11.9, 8.64], [-2.7, 7.54, 9.52], [-3.54, 9.94, 10.37], [-1.84, 12.4, 11.05], [-1.77, 7.95, 12.11], [-3.69, 12.35, 13.41], [-2.73, 9.89, 13.89], [-1.84, 7.59, 14.95], [-1.83, 11.88, 15.79], [-3.61, 9.49, 16.64], [-2.73, 7.07, 17.46], [-2.72, 11.44, 18.29], [-1.81, 9.02, 19.12], [-1.82, 13.38, 19.95], [-3.63, 10.96, 20.83], [-2.73, 8.56, 21.6], [-2.74, 12.9, 22.46], [-1.83, 10.52, 23.43], [-0.01, 6.01, 2.03], [-0.01, 1.7, 2.87], [1.82, 4.09, 3.61], [0.89, 6.54, 4.5], [0.9, 2.17, 5.33], [-0.01, 4.6, 6.14], [-0.0, 0.23, 7.0], [1.85, 2.66, 7.82], [0.92, 5.11, 8.58], [0.93, 0.73, 9.51], [-0.05, 3.11, 10.13], [1.82, 5.66, 10.96], [1.87, 1.15, 12.08], [-0.03, 5.72, 13.44], [0.84, 3.06, 14.48], [1.8, 0.71, 14.98], [1.82, 5.11, 15.85], [-0.05, 2.67, 16.7], [0.91, 0.24, 17.47], [0.91, 4.64, 18.32], [1.82, 2.21, 19.13], [1.82, 6.58, 19.96], [0.0, 4.16, 20.83], [0.91, 1.75, 21.6], [0.9, 6.09, 22.46], [1.81, 3.72, 23.43], [-0.92, 12.82, 2.02], [-0.92, 8.51, 2.87], [0.91, 10.9, 3.62], [-0.02, 13.34, 4.51], [-0.01, 8.99, 5.34], [-0.91, 11.4, 6.16], [-0.92, 7.05, 7.0], [0.9, 9.49, 7.89], [0.01, 11.89, 8.67], [-0.01, 7.57, 9.54], [-0.87, 9.94, 10.52], [0.87, 12.39, 11.07], [0.97, 7.95, 12.14], [-0.95, 12.42, 13.39], [0.0, 9.92, 13.86], [0.9, 7.59, 14.95], [0.9, 11.89, 15.78], [-0.93, 9.51, 16.55], [-0.0, 7.08, 17.45], [-0.0, 11.43, 18.28], [0.9, 9.02, 19.09], [0.9, 13.38, 19.95], [-0.91, 10.96, 20.82], [0.0, 8.56, 21.59], [-0.01, 12.9, 22.46], [0.9, 10.52, 23.43], [1.81, 12.82, 2.03], [1.81, 8.52, 2.88], [3.63, 10.9, 3.61], [2.71, 13.34, 4.51], [2.71, 8.98, 5.34], [1.82, 11.4, 6.16], [1.81, 7.06, 7.01], [3.62, 9.49, 7.88], [2.73, 11.89, 8.68], [2.73, 7.59, 9.52], [1.84, 9.95, 10.54], [3.62, 12.36, 11.07], [3.72, 7.95, 12.13], [1.8, 12.44, 13.4], [2.75, 9.93, 13.87], [3.61, 7.56, 14.91], [3.63, 11.9, 15.79], [1.8, 9.51, 16.53], [2.73, 7.08, 17.44], [2.73, 11.43, 18.28], [3.62, 9.02, 19.09], [3.63, 13.39, 19.96], [1.82, 10.96, 20.82], [2.72, 8.56, 21.59], [2.72, 12.9, 22.46], [3.63, 10.52, 23.42], [4.54, 12.82, 2.03], [4.53, 8.51, 2.88], [6.36, 10.9, 3.61], [5.44, 13.34, 4.51], [5.43, 8.98, 5.33], [4.54, 11.41, 6.15], [4.54, 7.04, 7.01], [6.34, 9.47, 7.81], [5.44, 11.92, 8.64], [5.45, 7.55, 9.52], [4.55, 9.93, 10.5], [6.36, 12.32, 11.06], [6.46, 8.02, 12.17], [4.54, 12.46, 13.41], [5.47, 9.94, 13.92], [6.32, 7.54, 14.97], [6.34, 11.92, 15.86], [4.51, 9.5, 16.55], [5.44, 7.05, 17.44], [5.44, 11.44, 18.3], [6.34, 9.01, 19.13], [6.36, 13.39, 19.96], [4.54, 10.97, 20.83], [5.45, 8.55, 21.59], [5.45, 12.9, 22.46], [6.36, 10.52, 23.43], [1.01, 3.65, 12.23]], "top_of_the_easiest_route_A": [[-1.8, 7.96, 0.54], [-2.78, 10.48, 0.94], [-3.6, 8.12, 23.96], [-3.68, 12.5, 25.0], [1.83, 1.16, 0.54], [0.86, 3.67, 0.94], [0.04, 1.31, 23.96], [-0.04, 5.7, 25.0], [0.92, 7.96, 0.54], [-0.05, 10.48, 0.94], [-0.87, 8.12, 23.96], [-0.95, 12.5, 25.0], [3.65, 7.96, 0.54], [2.68, 10.48, 0.94], [1.86, 8.12, 23.96], [1.78, 12.5, 25.0], [6.38, 7.96, 0.54], [5.41, 10.48, 0.94], [4.58, 8.12, 23.96], [4.51, 12.5, 25.0], [-3.65, 12.82, 2.03], [-3.66, 8.51, 2.87], [-1.83, 10.9, 3.6], [-2.76, 13.34, 4.51], [-2.76, 8.98, 5.32], [-3.66, 11.41, 6.13], [-3.67, 7.02, 7.0], [-1.8, 9.46, 7.78], [-2.74, 11.92, 8.59], [-2.75, 7.5, 9.5], [-3.65, 9.89, 9.98], [-1.92, 12.32, 11.04], [-1.89, 8.01, 12.1], [-3.65, 12.55, 13.5], [-2.59, 9.9, 14.28], [-1.78, 7.54, 14.97], [-1.79, 11.92, 15.84], [-3.62, 9.5, 16.63], [-2.71, 7.07, 17.46], [-2.71, 11.45, 18.3], [-1.8, 9.03, 19.12], [-1.81, 13.4, 19.96], [-3.63, 10.97, 20.83], [-2.72, 8.56, 21.6], [-2.73, 12.9, 22.46], [-1.82, 10.53, 23.43], [-0.02, 6.01, 2.03], [-0.03, 1.7, 2.88], [1.8, 4.09, 3.6], [0.87, 6.54, 4.5], [0.86, 2.16, 5.32], [-0.04, 4.6, 6.15], [-0.04, 0.22, 7.02], [1.76, 2.65, 7.76], [0.86, 5.1, 8.61], [0.87, 0.73, 9.54], [0.02, 3.14, 10.55], [1.75, 5.67, 10.98], [1.79, 1.08, 12.17], [0.01, 5.6, 13.38], [0.85, 3.11, 14.13], [1.82, 0.75, 14.96], [1.82, 5.12, 15.85], [-0.01, 2.7, 16.58], [0.93, 0.26, 17.44], [0.92, 4.64, 18.3], [1.82, 2.22, 19.11], [1.83, 6.59, 19.96], [0.01, 4.16, 20.83], [0.92, 1.75, 21.59], [0.91, 6.09, 22.46], [1.82, 3.72, 23.43], [-0.93, 12.82, 2.03], [-0.93, 8.51, 2.87], [0.9, 10.9, 3.61], [-0.04, 13.34, 4.51], [-0.02, 8.98, 5.32], [-0.92, 11.4, 6.14], [-0.94, 7.04, 7.0], [0.88, 9.47, 7.88], [-0.02, 11.88, 8.67], [-0.04, 7.58, 9.52], [-0.93, 9.93, 10.46], [0.84, 12.35, 11.07], [0.9, 7.96, 12.15], [-0.96, 12.41, 13.4], [0.04, 9.92, 13.89], [0.91, 7.59, 14.96], [0.92, 11.9, 15.79], [-0.86, 9.5, 16.64], [0.02, 7.08, 17.47], [0.02, 11.45, 18.29], [0.93, 9.03, 19.12], [0.92, 13.39, 19.95], [-0.89, 10.97, 20.83], [0.01, 8.56, 21.6], [0.0, 12.9, 22.46], [0.9, 10.53, 23.43], [1.8, 12.81, 2.03], [1.8, 8.51, 2.88], [3.62, 10.9, 3.62], [2.69, 13.33, 4.51], [2.7, 8.98, 5.35], [1.79, 11.4, 6.16], [1.78, 7.05, 7.0], [3.6, 9.48, 7.91], [2.7, 11.87, 8.68], [2.7, 7.58, 9.53], [1.8, 9.93, 10.54], [3.58, 12.34, 11.07], [3.66, 7.95, 12.14], [1.8, 12.41, 13.4], [2.76, 9.93, 13.86], [3.66, 7.61, 14.96], [3.65, 11.9, 15.78], [1.82, 9.52, 16.56], [2.74, 7.09, 17.46], [2.75, 11.44, 18.28], [3.64, 9.03, 19.1], [3.65, 13.39, 19.95], [1.84, 10.97, 20.82], [2.74, 8.56, 21.6], [2.73, 12.9, 22.46], [3.63, 10.53, 23.42], [4.53, 12.82, 2.03], [4.52, 8.51, 2.88], [6.34, 10.9, 3.61], [5.42, 13.34, 4.51], [5.42, 8.98, 5.35], [4.52, 11.39, 6.17], [4.52, 7.06, 7.02], [6.33, 9.48, 7.9], [5.44, 11.87, 8.68], [5.43, 7.55, 9.57], [4.54, 9.93, 10.55], [6.32, 12.38, 11.06], [6.37, 7.92, 12.14], [4.55, 12.44, 13.39], [5.45, 9.93, 13.87], [6.36, 7.56, 14.94], [6.37, 11.92, 15.81], [4.55, 9.52, 16.55], [5.48, 7.08, 17.45], [5.47, 11.44, 18.28], [6.37, 9.02, 19.1], [6.38, 13.39, 19.96], [4.56, 10.97, 20.82], [5.46, 8.56, 21.59], [5.46, 12.9, 22.46], [6.36, 10.53, 23.43], [2.49, 3.58, 12.25]]}, "notes_on_the_results": {"doubts": ["For Al as an interstitial, or on a site beside an interstitial Mo atom, at the boundary: its highest hop along [1-45] moves 3 atoms at once, by 8.5 Å in all, in a cell only 9.3 Å wide, so its barrier may depend on that width."]}, "run_times": ["search for forms and paths on the learned potential PET-MAD, 45 runs (127 to 151 atoms): 2 to 2,615 s each on 8 vCPUs (AMD EPYC, AMD EPYC 9755, Intel Xeon).", "search for forms and paths on the learned potential PET-MAD, 6 runs (149 to 151 atoms): 31 to 6,181 s each on 16 vCPUs (AMD EPYC, AMD EPYC 9755, Intel Xeon 6975P-C).", "force constants on the learned potential PET-MAD, from which DFT's optimiser starts, 32 runs (149 to 151 atoms): 32 to 268 s each on 8 vCPUs (AMD EPYC, AMD EPYC 9755, Intel Xeon).", "r²SCAN relaxations of forms, paths and saddles in the DFT code, 48 runs (149 to 151 atoms): 11 to 323 s each on one H100.", "r²SCAN single point, with a search for lower electronic states, in the DFT code, 27 runs (127 to 151 atoms): 33 to 58 s each on one H100.", "PBEsol stresses of the perfect crystal, for its lattice, in the DFT code (1 atoms): 5 s on 16 vCPUs (AMD EPYC).", "PBEsol single point, with a search for lower electronic states, in the DFT code, 11 runs (127 to 151 atoms): 20 to 34 s each on one H100.", "RPBE stresses of the perfect crystal, for its lattice, in the DFT code (1 atoms): 4 s on 16 vCPUs (AMD EPYC).", "RPBE single point, with a search for lower electronic states, in the DFT code, 11 runs (127 to 151 atoms): 17 to 33 s each on one H100.", "r²SCAN single point, with a search for lower electronic states, in the DFT code, 2 runs (128 to 150 atoms): 265 to 811 s each on 16 vCPUs (AMD EPYC).", "PBEsol single point, with a search for lower electronic states, in the DFT code, 2 runs (128 to 150 atoms): 143 to 310 s each on 16 vCPUs (AMD EPYC).", "RPBE single point, with a search for lower electronic states, in the DFT code, 2 runs (128 to 150 atoms): 108 to 314 s each on 16 vCPUs (AMD EPYC).", "r²SCAN relaxations of forms, paths and saddles in the DFT code, 17 runs (127 to 128 atoms): 147 to 1,316 s each on 8 vCPUs (AMD EPYC, AMD EPYC 9755, Intel Xeon)."]}